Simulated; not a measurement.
{"material": "P-6m2 NbN(10-11) on I4₁/amd TiO₂(101)", "family": "metals on semiconductors and insulators", "design": {"substrate": "TiO2 I4_1/amd", "film": "NbN P-6m2", "fit": 1}, "method": "One abrupt interface between two stoichiometric slabs in vacuum, at 0 K, with the film strained to the substrate. Indices are on the axes of each space group's standard setting. Each crystal was relaxed beforehand in r²SCAN+rVV10 in VASP. The learned potential PET-MAD ranked its faces and endings, and with D3 chose the arrangement, and but for magnetic metals and some other magnets set the film's thinning and inner displacements and each slab's far face, which DFT holds as they are. r²SCAN+rVV10 in our DFT code (PAW, 480 eV, dipole correction) relaxed up to 6 Å on each side of the interface, and the same atoms of each slab alone, for up to three pairs of endings. The values are those of the pair with the highest work of separation less the cost of its two cuts, which is the potential's less what the bare slabs gain in DFT. Band edges are those of the unstrained bulk crystals in HSE06, plus any spin–orbit shift from r²SCAN in VASP, lined up by the atoms' potentials in each slab's middle, and followed to the interface along any field there.", "check_against_measurements": {"summary": "The barriers were compared with published measurements on 249 pairs, whatever face was measured and with a pair's two barriers related by its measured gap, and were 0.45 eV off for electrons and 0.53 for holes (root mean square), with the largest misses on wide gaps. Their differences between two substrates under one metal beat predicting none, though for electrons only narrowly without the gaps of over 5 eV, but those between two metals on one substrate didn't: they were 0.44 eV off against 0.38, though 70% of those measured at 0.2 eV or more had the right sign. The works were compared with those of 62 pairs, mostly from liquid drops on ceramics or glass and then raised by 28% (the median by which the solid metals' calculated surface energies exceed their liquids' measured surface tensions), and were 0.76 J/m² too high on average, most of all on nitrides, SiC and diamond, and their differences were worse than predicting none (1.04 against 0.54 J/m²). The dipole is unchecked. Where two metals' barriers were calculated to differ by 0.65 eV or more, the measured difference was typically a third of that, so a ranking of metals is the calculation's, and may not hold in real contacts. The 25 electron barriers that were calculated at 0.6 eV or less, with 1.5 eV or more for holes, were 0.5 eV too low on average. About a fifth of the library was added after this comparison: most of its magnets, ordered alloys and semimetals, every crystal of over 24 atoms, and those with Pr, Nd or a noble gas. Eleven electron barriers with those metals, seven of them Cr's, were then 0.77 eV off, or 0.43 without Cr on BN, which was 2.2 eV too low. Three more were stopped unfinished.", "properties": {"electron barrier": {"bar": "missed, with an error in a change of substrate of 0.63 eV, against a bar of 0.40 and 1.31 for predicting no change", "least_change_taken_as_resolved": "0.65 eV"}, "hole barrier": {"bar": "missed, with an error in a change of substrate of 0.80 eV, against a bar of 0.40 and 1.71 for predicting no change", "least_change_taken_as_resolved": "0.8 eV"}}, "failed": {"a barrier's change between two metals on one substrate": "an error of 0.44 eV, against a bar of 0.40 and 0.38 for predicting no change", "work of separation": "an error in a change of 1.04 J/m², against a bar of 0.45 and 0.54 for predicting no change"}}, "known_limit": "Against measurements of liquid metals on crystals with a gap, this method's works of separation did worse than predicting no change. They are those of ideal, clean faces, and can be many times the measured ones, above all on diamond, SiC and nitrides. Our DFT code often warns that a k-mesh, which is shifted off Γ, lacks the crystal's symmetry. For 107 bulk crystals with that warning, the HSE06 gaps were within 0.1 eV of VASP's. Its effect on the slabs is untested.", "warnings": ["Nothing tests how far the two crystals would react in time, or whether this interface could be grown. Other faces, endings or oxygen contents can give very different values."], "caution": "Some of these results are doubtful; see the notes after them.", "substrate": {"formula": "TiO2", "space_group": "I4_1/amd", "lattice_lengths_A": [3.785, 3.785, 9.516], "face": "(101)", "cells_in_the_ending": 1, "outer_planes_before_relaxing": "O, TiO at 0.8 Å, TiO at 1.5 Å, O at 2.3 Å", "on_the_relaxed_bare_face": "each element's outermost atom lies at a depth of 0.0 Å for O and 0.8 Å for Ti", "hse06_gap_eV": 3.59, "r2scan_rvv10_gap_without_spin_orbit_coupling_eV": 2.48, "spin_orbit_coupling_included": false, "bare_ionisation_energy_eV": 8.53, "bare_electron_affinity_eV": 4.94}, "film": {"formula": "NbN", "space_group": "P-6m2", "lattice_lengths_A": [2.948, 2.948, 2.873], "face": "(10-11)", "cells_in_the_ending": 1, "outer_planes_before_relaxing": "Nb, N at 0.3 Å, Nb at 1.9 Å, N at 2.2 Å", "on_the_relaxed_bare_face": "each element's outermost atom lies at a depth of 0.0 Å for Nb and 0.4 Å for N", "note": "The lattice lengths are the unstrained crystal's, and the bare levels the strained film's.", "bare_work_function_eV": 3.77}, "fit": "7 cells of NbN(10-11) on 4 of TiO₂(101), with [10-1-2] along [010], in 77.5 Å² and 242 atoms; the film is strained by −0.7% and −1.5% in the plane and +0.7% along its normal", "values": {"electron_barrier_eV": 0.18, "hole_barrier_eV": 3.41, "work_of_separation_J_per_m2": 2.48, "shortest_distance_across_A": 1.94, "interface_dipole_eV": -1.36}, "standard_errors": {"electron_barrier_eV": 0.2, "hole_barrier_eV": 0.2, "interface_dipole_eV": 0.2}, "definitions": {"electron_barrier_eV": "The substrate's conduction edge less the Fermi level.", "hole_barrier_eV": "The Fermi level less the substrate's valence edge.", "work_of_separation_J_per_m2": "The energy to part the interface into two relaxed slabs, with the film still strained.", "shortest_distance_across_A": "The shortest distance between an atom of the substrate and one of the film.", "interface_dipole_eV": "How far joining raises the film's levels against the substrate's, from where a common vacuum level puts them.", "standard_errors": "Rough allowances for tied endings, a field in a slab, charge in r²SCAN's bands or a semimetal's gap on the k-mesh. They aren't statistical, and leave out the method's own error."}, "search": ["the learned potential PET-MAD, with D3's dispersion, relaxed 32 placings, and has a work of separation of 2.46 J/m² for this one", "TiO₂ ends, before relaxing and in one cell of its face, in O, TiO at 0.8 Å, TiO at 1.5 Å, O at 2.3 Å", "NbN ends, before relaxing and in one cell of its face, in Nb, N at 0.3 Å, Nb at 1.9 Å, N at 2.2 Å"], "other_endings": [], "bonding": "shortest distance across 1.94 Å (Nb–O, the film's atom first); contacts within 1.17 times their covalent radii and 0.7 Å of both atoms' shortest: Nb–O 14.2 per nm² at 1.94–2.51 Å, N–Ti 1.3 per nm² at 2.47 Å, Nb–Ti 3.9 per nm² at 2.71–2.74 Å", "structure": {"cell_A": [[7.571, 0.0, 0.0], [-3.785, 10.242, 0.0], [0.0, 0.0, 48.0]], "symbols": "O Ti O O Ti O O Ti O O Ti O O Ti O O Ti O O Ti O O Ti O O Ti O O Ti O O Ti O O Ti O O Ti O O Ti O O Ti O O Ti O O Ti O O Ti O O Ti O O Ti O O Ti O O Ti O O Ti O O Ti O O Ti O O Ti O O Ti O O Ti O O Ti O O Ti O O Ti O O Ti O O Ti O O Ti O O Ti O O Ti O O Ti O O Ti O O Ti O O Ti O O Ti O O Ti O O Ti O O Ti O O Ti O O Ti O O Ti O O Ti O N Nb N Nb N Nb N Nb N Nb N Nb N Nb N Nb N Nb N Nb N Nb N Nb N Nb N Nb N Nb N Nb N Nb N Nb N Nb N Nb N Nb N Nb N Nb N Nb N Nb N Nb N Nb N Nb N Nb N Nb N Nb N Nb N Nb N Nb N Nb N Nb N Nb N Nb N Nb N Nb N Nb N Nb N Nb N Nb N Nb N Nb N Nb N Nb N Nb", "substrate_atoms": 144, "positions_from_the_learned_potential_A": [[-0.0, 0.95, 7.36], [-0.0, 2.56, 8.21], [1.89, 3.06, 7.99], [-0.0, 4.52, 8.76], [1.88, 4.89, 8.78], [-0.0, 1.63, 9.72], [1.89, 4.5, 10.82], [0.0, 1.14, 11.61], [1.89, 1.54, 11.74], [-0.0, 3.02, 12.3], [1.89, 3.39, 12.44], [-0.0, 0.11, 13.17], [1.89, 3.05, 14.35], [1.89, 4.9, 15.08], [1.89, 0.14, 15.22], [-0.0, 1.62, 15.81], [1.89, 1.99, 15.96], [1.89, 3.83, 16.69], [1.89, 1.65, 17.86], [1.89, 3.5, 18.6], [0.0, 3.86, 18.74], [-0.0, 0.22, 19.33], [1.89, 0.59, 19.48], [1.89, 2.43, 20.21], [1.89, 0.25, 21.38], [1.89, 2.1, 22.11], [0.03, 2.46, 22.28], [1.92, 3.93, 22.85], [0.02, 4.29, 22.98], [2.0, 1.0, 23.77], [0.11, 4.01, 24.93], [2.04, 0.56, 25.64], [0.3, 1.29, 25.85], [2.22, 2.22, 27.33], [0.36, 3.07, 26.84], [-0.29, 4.88, 27.14], [-1.9, 6.07, 7.36], [-1.9, 7.68, 8.21], [-0.0, 8.18, 7.99], [-1.9, 9.64, 8.76], [-0.01, 10.01, 8.78], [-1.89, 6.75, 9.72], [-0.0, 9.62, 10.82], [-1.89, 6.26, 11.61], [0.0, 6.66, 11.74], [-1.89, 8.14, 12.3], [0.0, 8.51, 12.44], [-1.89, 5.23, 13.17], [0.0, 8.17, 14.35], [0.0, 10.02, 15.08], [0.0, 5.26, 15.22], [-1.89, 6.74, 15.81], [0.0, 7.11, 15.96], [0.0, 8.95, 16.69], [0.0, 6.77, 17.86], [0.0, 8.62, 18.6], [-1.89, 8.99, 18.74], [-1.89, 5.34, 19.33], [0.0, 5.71, 19.48], [0.0, 7.55, 20.21], [0.0, 5.38, 21.38], [0.0, 7.22, 22.11], [-1.93, 7.6, 22.26], [-0.02, 9.06, 22.88], [-1.91, 9.45, 22.94], [-0.26, 6.14, 23.66], [-2.02, 9.07, 24.94], [-0.18, 5.8, 25.49], [-2.15, 6.17, 25.73], [-0.22, 7.63, 26.72], [-2.24, 7.9, 26.44], [-1.67, 9.64, 27.39], [3.78, 0.95, 7.36], [3.78, 2.56, 8.21], [5.68, 3.06, 7.99], [3.78, 4.52, 8.76], [5.67, 4.89, 8.78], [3.78, 1.63, 9.72], [5.68, 4.5, 10.82], [3.79, 1.14, 11.61], [5.68, 1.54, 11.74], [3.79, 3.02, 12.3], [5.68, 3.39, 12.44], [3.79, 0.11, 13.17], [5.68, 3.05, 14.35], [5.68, 4.9, 15.08], [5.68, 0.14, 15.22], [3.79, 1.62, 15.81], [5.68, 1.99, 15.96], [5.68, 3.83, 16.69], [5.68, 1.65, 17.86], [5.68, 3.5, 18.6], [3.79, 3.86, 18.74], [3.79, 0.22, 19.33], [5.68, 0.59, 19.48], [5.68, 2.43, 20.21], [5.68, 0.25, 21.38], [5.68, 2.1, 22.11], [3.8, 2.44, 22.29], [5.69, 3.93, 22.85], [3.82, 4.31, 22.95], [5.83, 1.07, 23.74], [3.86, 3.9, 24.96], [5.92, 0.8, 25.59], [3.92, 1.14, 25.8], [5.89, 2.5, 26.82], [3.99, 2.92, 26.56], [2.86, 4.72, 27.14], [1.89, 6.07, 7.36], [1.89, 7.68, 8.21], [3.78, 8.18, 7.99], [1.89, 9.64, 8.76], [3.78, 10.01, 8.78], [1.89, 6.75, 9.72], [3.78, 9.62, 10.82], [1.9, 6.26, 11.61], [3.79, 6.66, 11.74], [1.89, 8.14, 12.3], [3.79, 8.51, 12.44], [1.89, 5.23, 13.17], [3.79, 8.17, 14.35], [3.79, 10.02, 15.08], [3.79, 5.26, 15.22], [1.89, 6.74, 15.81], [3.79, 7.11, 15.96], [3.79, 8.95, 16.69], [3.79, 6.77, 17.86], [3.79, 8.62, 18.6], [1.89, 8.99, 18.74], [1.89, 5.34, 19.33], [3.79, 5.71, 19.48], [3.79, 7.55, 20.21], [3.79, 5.38, 21.38], [3.79, 7.22, 22.11], [1.87, 7.58, 22.32], [3.77, 9.07, 22.84], [1.88, 9.43, 22.97], [3.67, 6.1, 23.72], [1.88, 9.18, 24.89], [3.45, 5.72, 25.58], [1.63, 6.41, 25.48], [3.49, 7.36, 26.79], [1.6, 8.1, 26.46], [2.25, 9.92, 27.12], [1.8, 5.1, 40.64], [0.31, 6.57, 40.4], [-0.23, 5.1, 38.81], [1.93, 5.1, 38.51], [1.43, 6.56, 36.89], [-0.18, 5.1, 36.57], [-0.68, 6.56, 34.97], [1.49, 6.56, 34.65], [1.0, 5.1, 33.05], [-0.62, 6.56, 32.74], [2.68, 6.56, 31.1], [1.07, 5.1, 30.76], [0.62, 6.57, 29.26], [-1.0, 8.05, 28.83], [5.58, 3.64, 40.64], [4.1, 5.1, 40.4], [3.56, 3.64, 38.81], [5.72, 3.64, 38.51], [5.22, 5.1, 36.89], [3.61, 3.64, 36.57], [3.11, 5.1, 34.97], [5.28, 5.1, 34.65], [4.78, 3.64, 33.06], [3.16, 5.1, 32.73], [-1.1, 5.1, 31.14], [4.84, 3.63, 30.79], [4.43, 5.1, 29.26], [2.8, 6.6, 28.8], [1.8, 2.17, 40.64], [0.31, 3.64, 40.4], [-0.23, 2.17, 38.81], [1.93, 2.17, 38.51], [1.43, 3.64, 36.89], [-0.18, 2.17, 36.57], [-0.68, 3.64, 34.97], [1.49, 3.64, 34.65], [0.99, 2.17, 33.06], [-0.62, 3.64, 32.74], [2.67, 3.63, 31.13], [1.03, 2.16, 30.79], [0.56, 3.56, 29.21], [-1.07, 5.1, 28.91], [5.58, 0.71, 40.64], [4.1, 2.18, 40.4], [3.56, 0.71, 38.81], [5.72, 0.71, 38.51], [5.22, 2.17, 36.89], [3.61, 0.71, 36.57], [3.11, 2.17, 34.97], [5.28, 2.17, 34.65], [4.77, 0.71, 33.06], [3.16, 2.18, 32.74], [6.44, 2.17, 31.15], [4.82, 0.7, 30.8], [4.31, 2.16, 29.23], [2.74, 3.63, 28.9], [-1.99, 9.49, 40.64], [0.31, 0.71, 40.4], [3.56, 9.49, 38.81], [-1.85, 9.49, 38.51], [1.43, 0.71, 36.89], [3.61, 9.49, 36.57], [6.89, 0.71, 34.97], [1.49, 0.71, 34.65], [-2.79, 9.49, 33.06], [6.94, 0.71, 32.74], [2.65, 0.71, 31.12], [-2.74, 9.49, 30.81], [0.52, 0.72, 29.3], [6.44, 2.15, 28.89], [1.8, 8.03, 40.64], [0.31, 9.49, 40.4], [-0.23, 8.03, 38.81], [1.93, 8.03, 38.51], [1.43, 9.49, 36.89], [-0.18, 8.03, 36.57], [-0.68, 9.49, 34.97], [1.49, 9.49, 34.65], [0.99, 8.02, 33.06], [-0.63, 9.48, 32.73], [2.66, 9.49, 31.18], [1.06, 8.0, 30.79], [0.57, 9.5, 29.32], [2.67, 0.7, 28.88], [-1.99, 6.56, 40.64], [4.1, 8.03, 40.4], [3.56, 6.56, 38.81], [-1.85, 6.56, 38.51], [-2.35, 8.03, 36.89], [3.61, 6.56, 36.57], [3.11, 8.03, 34.97], [-2.29, 8.03, 34.65], [4.78, 6.56, 33.05], [3.16, 8.02, 32.74], [-1.11, 8.02, 31.13], [4.85, 6.57, 30.79], [4.37, 8.04, 29.3], [2.69, 9.45, 28.95]], "relaxed_positions_A": [[-0.0, 0.95, 7.36], [-0.0, 2.56, 8.21], [1.89, 3.06, 7.99], [-0.0, 4.52, 8.76], [1.88, 4.89, 8.78], [-0.0, 1.63, 9.72], [1.89, 4.5, 10.82], [0.0, 1.14, 11.61], [1.89, 1.54, 11.74], [0.0, 3.02, 12.3], [1.89, 3.39, 12.44], [0.0, 0.11, 13.17], [1.89, 3.05, 14.35], [1.89, 4.9, 15.08], [1.89, 0.14, 15.22], [0.0, 1.62, 15.81], [1.89, 1.99, 15.96], [1.89, 3.83, 16.69], [1.89, 1.65, 17.86], [1.89, 3.5, 18.6], [0.0, 3.86, 18.74], [0.0, 0.22, 19.33], [1.89, 0.59, 19.48], [1.89, 2.43, 20.21], [1.89, 0.25, 21.38], [1.89, 2.1, 22.11], [0.02, 2.46, 22.27], [1.91, 3.94, 22.84], [0.02, 4.28, 22.99], [1.99, 1.01, 23.77], [0.12, 4.0, 24.92], [2.02, 0.54, 25.64], [0.31, 1.25, 25.91], [2.24, 2.22, 27.33], [0.41, 3.03, 26.84], [-0.25, 4.84, 27.16], [-1.9, 6.07, 7.36], [-1.9, 7.68, 8.21], [-0.0, 8.18, 7.99], [-1.9, 9.64, 8.76], [-0.01, 10.01, 8.78], [-1.89, 6.75, 9.72], [-0.0, 9.62, 10.82], [-1.89, 6.26, 11.61], [0.0, 6.66, 11.74], [-1.89, 8.14, 12.3], [0.0, 8.51, 12.44], [-1.89, 5.23, 13.17], [0.0, 8.17, 14.35], [0.0, 10.02, 15.08], [0.0, 5.26, 15.22], [-1.89, 6.74, 15.81], [0.0, 7.11, 15.96], [0.0, 8.95, 16.69], [0.0, 6.77, 17.86], [0.0, 8.62, 18.6], [-1.89, 8.99, 18.74], [-1.89, 5.34, 19.33], [0.0, 5.71, 19.48], [0.0, 7.55, 20.21], [0.0, 5.38, 21.38], [0.0, 7.22, 22.11], [-1.92, 7.61, 22.25], [-0.01, 9.06, 22.91], [-1.91, 9.45, 22.96], [-0.23, 6.15, 23.68], [-2.02, 9.06, 24.94], [-0.14, 5.79, 25.5], [-2.13, 6.09, 25.77], [-0.19, 7.64, 26.6], [-2.22, 7.84, 26.44], [-1.65, 9.6, 27.43], [3.78, 0.95, 7.36], [3.78, 2.56, 8.21], [5.68, 3.06, 7.99], [3.78, 4.52, 8.76], [5.67, 4.89, 8.78], [3.78, 1.63, 9.72], [5.68, 4.5, 10.82], [3.79, 1.14, 11.61], [5.68, 1.54, 11.74], [3.79, 3.02, 12.3], [5.68, 3.39, 12.44], [3.79, 0.11, 13.17], [5.68, 3.05, 14.35], [5.68, 4.9, 15.08], [5.68, 0.14, 15.22], [3.79, 1.62, 15.81], [5.68, 1.99, 15.96], [5.68, 3.83, 16.69], [5.68, 1.65, 17.86], [5.68, 3.5, 18.6], [3.79, 3.86, 18.74], [3.79, 0.22, 19.33], [5.68, 0.59, 19.48], [5.68, 2.43, 20.21], [5.68, 0.25, 21.38], [5.68, 2.1, 22.11], [3.8, 2.45, 22.26], [5.68, 3.93, 22.86], [3.81, 4.3, 22.96], [5.8, 1.09, 23.75], [3.79, 3.87, 24.91], [5.84, 0.79, 25.6], [3.93, 1.09, 25.86], [5.86, 2.54, 26.81], [4.0, 2.95, 26.57], [2.91, 4.72, 27.16], [1.89, 6.07, 7.36], [1.89, 7.68, 8.21], [3.78, 8.18, 7.99], [1.89, 9.64, 8.76], [3.78, 10.01, 8.78], [1.89, 6.75, 9.72], [3.78, 9.62, 10.82], [1.9, 6.26, 11.61], [3.79, 6.66, 11.74], [1.89, 8.14, 12.3], [3.79, 8.51, 12.44], [1.89, 5.23, 13.17], [3.79, 8.17, 14.35], [3.79, 10.02, 15.08], [3.79, 5.26, 15.22], [1.89, 6.74, 15.81], [3.79, 7.11, 15.96], [3.79, 8.95, 16.69], [3.79, 6.77, 17.86], [3.79, 8.62, 18.6], [1.89, 8.99, 18.74], [1.89, 5.34, 19.33], [3.79, 5.71, 19.48], [3.79, 7.55, 20.21], [3.79, 5.38, 21.38], [3.79, 7.22, 22.11], [1.87, 7.6, 22.3], [3.77, 9.07, 22.85], [1.88, 9.44, 22.97], [3.69, 6.12, 23.72], [1.93, 9.2, 24.9], [3.51, 5.67, 25.59], [1.67, 6.36, 25.53], [3.52, 7.37, 26.77], [1.63, 8.09, 26.44], [2.27, 9.92, 27.14], [1.79, 5.09, 40.68], [0.31, 6.56, 40.43], [-0.23, 5.09, 38.84], [1.93, 5.09, 38.54], [1.43, 6.55, 36.92], [-0.18, 5.09, 36.6], [-0.68, 6.55, 35.0], [1.49, 6.55, 34.68], [0.99, 5.09, 33.07], [-0.62, 6.55, 32.76], [2.67, 6.54, 31.14], [1.06, 5.09, 30.8], [0.58, 6.57, 29.31], [-1.03, 8.06, 28.89], [5.58, 3.63, 40.68], [4.09, 5.09, 40.43], [3.55, 3.63, 38.84], [5.72, 3.63, 38.54], [5.21, 5.09, 36.92], [3.6, 3.63, 36.6], [3.1, 5.09, 35.0], [5.27, 5.09, 34.68], [4.77, 3.63, 33.08], [3.16, 5.09, 32.76], [-1.1, 5.09, 31.16], [4.84, 3.62, 30.83], [4.43, 5.1, 29.31], [2.79, 6.6, 28.83], [1.79, 2.17, 40.68], [0.31, 3.63, 40.43], [-0.23, 2.17, 38.84], [1.93, 2.16, 38.54], [1.43, 3.63, 36.92], [-0.18, 2.16, 36.6], [-0.68, 3.63, 35.0], [1.49, 3.63, 34.68], [0.99, 2.17, 33.08], [-0.62, 3.63, 32.76], [2.67, 3.62, 31.15], [1.03, 2.16, 30.83], [0.57, 3.57, 29.24], [-1.07, 5.14, 28.91], [5.58, 0.7, 40.68], [4.09, 2.17, 40.43], [3.55, 0.7, 38.84], [5.72, 0.7, 38.54], [5.21, 2.16, 36.92], [3.6, 0.7, 36.6], [3.1, 2.16, 35.0], [5.27, 2.16, 34.68], [4.77, 0.7, 33.08], [3.15, 2.17, 32.76], [6.44, 2.17, 31.17], [4.81, 0.7, 30.85], [4.3, 2.14, 29.29], [2.75, 3.63, 28.92], [-1.99, 9.48, 40.68], [0.31, 0.7, 40.43], [3.55, 9.48, 38.84], [-1.86, 9.48, 38.54], [1.43, 0.7, 36.92], [3.6, 9.48, 36.6], [6.89, 0.7, 35.0], [1.49, 0.7, 34.68], [-2.8, 9.48, 33.09], [6.94, 0.7, 32.77], [2.65, 0.71, 31.14], [-2.75, 9.49, 30.85], [0.54, 0.71, 29.34], [6.43, 2.15, 28.88], [1.79, 8.02, 40.68], [0.31, 9.48, 40.43], [-0.23, 8.02, 38.84], [1.93, 8.02, 38.54], [1.43, 9.48, 36.92], [-0.18, 8.02, 36.6], [-0.68, 9.48, 35.0], [1.49, 9.48, 34.68], [0.99, 8.01, 33.09], [-0.63, 9.48, 32.77], [2.66, 9.48, 31.2], [1.05, 8.0, 30.85], [0.56, 9.48, 29.36], [2.66, 0.7, 28.91], [-1.99, 6.55, 40.68], [4.09, 8.02, 40.43], [3.55, 6.55, 38.84], [-1.86, 6.55, 38.54], [-2.36, 8.02, 36.92], [3.6, 6.55, 36.6], [3.1, 8.02, 35.0], [-2.3, 8.02, 34.68], [4.78, 6.55, 33.08], [3.16, 8.01, 32.77], [-1.13, 8.02, 31.16], [4.84, 6.56, 30.84], [4.34, 8.04, 29.36], [2.68, 9.42, 28.97]], "largest_force_eV_per_A": 0.019}, "notes_on_the_results": {"warnings": ["The Fermi level has reached r²SCAN's own conduction band, whose carriers hold it back, so the barriers are less sure. The edges are read just behind the relaxed atoms."]}, "run_times": ["structure search with the learned potential PET-MAD and D3 (242 atoms): 469 s on 16 vCPUs (AMD EPYC).", "r²SCAN+rVV10 potentials and edges of a bulk crystal in our DFT code (6 atoms): 7 s on 16 vCPUs (Intel Xeon).", "HSE06 band edges of a bulk crystal in our DFT code (6 atoms): 8 s on 16 vCPUs (AMD EPYC).", "r²SCAN+rVV10 relaxation of a slab in our DFT code, 3 runs (98 to 242 atoms): 100 to 1,496 s each on 16 vCPUs (Intel Xeon).", "r²SCAN+rVV10 single point of a slab in our DFT code (242 atoms): 595 s on 60 vCPUs (Intel Xeon).", "r²SCAN+rVV10 single point of a slab in our DFT code, 2 runs (98 to 144 atoms): 275 to 288 s each on 16 vCPUs (AMD EPYC)."]}